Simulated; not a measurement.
{"formula": "Fr2NbAtBr5", "space_group": "I4mm", "property": "magnetic ordering temperature, exchange couplings and magnons", "method": {"name": "r²SCAN+rVV10 fit to collinear orders' energies, with a classical Monte Carlo", "program": "The DFT code and UppASD 6.0.2", "known_error": "On insulators in our tests, it came within a quarter of the measured ordering temperature for 8 of 17, and was mostly too high."}, "notes": ["These values belong to the calculated collinear order, which may well not be the real one, and another order would have others.", "The couplings are from the energies of collinear orders, with the relaxed crystal held. 10 runs were made, in cells of up to 36 atoms. The k-meshes have 16 to 36 points. The order's distortion, which is averaged out of the structure, is left out of these runs too. It lowers the calculated order, so the model can understate that order's stability and its ordering temperature.", "The Curie–Weiss temperature is much rougher than an ordering temperature, and can have the wrong sign where couplings compete.", "With the same couplings, quantum spins S would have mean-field and Curie–Weiss temperatures (S + 1)/S times as large as these classical ones.", "The values leave out spin–orbit coupling.", "The remaining notes are on the crystal's structure and ground state.", "Nearly all the compounds of At and Fr from which the hull is built are copies of like elements' compounds, so a missing competing phase is likelier than usual.", "Spin–orbit coupling, left out unless a result names it, is strong in At. In our r²SCAN tests it raised four astatides' formation energies by 0.2 eV per At atom, lowered KAtF₄'s by as much, and narrowed the astatides' gaps by up to 0.9 eV.", "Without a U, the gap in r²SCAN+rVV10 of a compound with moments on an open d shell can be several times too narrow.", "r²SCAN+rVV10 can choose the wrong magnetic order, or give one to a crystal that really has none."], "caution": "Some of these results are doubtful; see the notes after them.", "values": {"curie_temperature_K": null}, "structure": {"cell": {"a": 7.855, "c": 10.919}, "sites": [["Fr", "4b", 0, 0.5, 0], ["Nb", "2a", 0, 0, 0.2494], ["At", "2a", 0, 0, 0.5161], ["Br", "2a", 0, 0, 0.0107], ["Br", "8c", 0.2323, 0.2323, 0.2517]], "relaxed_in": "r²SCAN+rVV10", "starting_structure": "a guess, made by putting other elements into another crystal's structure, with its cell estimated from like compounds, by learned potentials and a fit to DFT's volumes"}, "ground_state": {"method": "r²SCAN+rVV10", "program": "dft", "energy_above_hull_meV_per_atom": 11, "magnetic_order": "ferromagnetic"}, "notes_on_the_results": {"notes": ["The fit is too poor for any of the figures below to be given as a value. Such a misfit comes from couplings of more than two spins, from orbitals that are filled differently in different orders, or from longer couplings than could be fitted.", "They are fitted to E = −Σ J e·e over pairs of unit vectors, so a positive J favours parallel spins. There are 2 couplings, out to 7.9 Å, which take in those of longer bonds. The fit misses the energies by 19 meV per spin, where those energies span 110 meV per spin. The spins are Nb 1.0 μB, by the orders' net moments.", "The chief couplings in meV, each with the first atom's number of such neighbours: Nb–Nb +7.1 (8 at 7.79 Å), −21.5 (4 at 7.85 Å).", "All of one atom's couplings add up to: Nb −29.2 meV.", "Cooled in UppASD, the model ends in a spiral or canted state, 58 meV per spin below this order. In that state the Nb–Nb pairs at 7.79 Å that are parallel in this order have a mean cosine of 0.00, and the Nb–Nb pairs at 7.85 Å that are parallel in this order have a mean cosine of −1.00.", "In a classical Monte Carlo (UppASD) the cooled state orders at 138 K, against 333 K in mean field. That state isn't the collinear order that was calculated. In one direction its order has next to no stiffness, since its layers or chains are hardly coupled or since couplings cancel, and a lone layer or chain of such spins never quite orders. So the Monte Carlo's figure is only an estimate: the temperature at which the order spreads across the finite sample that was simulated, or across one of its layers. Whether and where the real crystal orders would depend on its anisotropy and on quantum fluctuations, which are left out. The Curie–Weiss temperature is −113 K for these classical spins.", "The remaining notes are on the crystal's structure and ground state.", "A distortion to a lower symmetry shifts atoms by up to 0.02 Å, which is averaged out in the structure that is given."]}, "run_times": {"this_property": ["r²SCAN+rVV10 single point, 10 runs (spin-polarised): from 20 s (18 atoms, 36 k-points) to 22 min (36 atoms, 16 k-points) on 16 vCPUs, summing to 37 min.", "UppASD, classical Heisenberg Monte Carlo temperature scan with the model's ground state (1 spin and 6 couplings per cell, supercells of some thousands of spins): 58 s on 16 vCPUs (Intel Xeon).", "Together these used 10 vCPU-hours."]}}